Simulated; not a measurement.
{"formula": "Bi2O2(SeO4)", "space_group": "Ccce", "property": "elastic stiffness", "method": {"name": "r²SCAN, from the stresses under strains of about 1% with the atoms relaxed, at 0 K", "program": "dft", "known_error": "In our tests of r²SCAN on semiconductors and insulators without moments, the bulk modulus was typically 6% from the measured one (167 crystals), and the shear modulus 4%, mostly too high (57)."}, "notes": ["The constants are the independent ones, in Voigt's notation, with x along a and y in the plane of a and b.", "The first three moduli are a polycrystal's, as Hill's means of Reuss's and Voigt's bounds, and they give the sound speeds and the Debye temperature. The hydrostatic bulk modulus is a single crystal's, in the limit of zero pressure. The minimum conductivity is Cahill's estimate of what vibrations alone would carry in the same solid fully disordered, at high temperature, and isn't the crystal's.", "An elastically stable crystal can still have unstable vibrations.", "The values leave out spin–orbit coupling.", "The remaining notes are on the crystal's structure and ground state.", "With spin–orbit coupling a gap in r²SCAN is usually too narrow, so it needn't be nearer the real one than the gap without."], "structure": {"origin_choice": 2, "cell": {"a": 5.727, "b": 15.221, "c": 5.746}, "sites": [["Bi", "8f", 0, 0.5788, 0.25], ["Se", "4a", 0, 0.25, 0.25], ["O", "8h", 0.25, 0, 0.0116], ["O", "16i", 0.1569, 0.1803, 0.4063]], "relaxed_in": "r²SCAN", "starting_structure": "a guess, made by putting other elements into another crystal's structure, and relaxing or resizing it with learned potentials"}, "values": {"bulk_modulus_GPa": 109, "shear_modulus_GPa": 41.6, "young_modulus_GPa": 111, "poisson_ratio": 0.33, "elastically_stable": true, "elastic_constants_GPa": {"C11": 159, "C12": 82.0, "C13": 64.1, "C22": 186, "C23": 88.5, "C33": 176, "C44": 34.7, "C55": 38.8, "C66": 41.4}, "density_g_per_cm3": 7.86, "hydrostatic_bulk_modulus_GPa": 108, "bulk_modulus_bounds_GPa": [108, 110], "shear_modulus_bounds_GPa": [41.2, 42.0], "universal_anisotropy_index": 0.12, "bulk_over_shear_modulus": 2.62, "young_moduli_along_x_y_z_GPa": [118, 123, 128], "linear_compressibilities_along_x_y_z_per_TPa": [3.91, 2.13, 3.19], "longitudinal_sound_speed_km_per_s": 4.58, "transverse_sound_speed_km_per_s": 2.3, "mean_sound_speed_km_per_s": 2.58, "debye_temperature_K": 319, "minimum_lattice_thermal_conductivity_W_per_m_K": 0.88}, "ground_state": {"method": "r²SCAN", "program": "dft", "energy_above_hull_meV_per_atom": 9, "magnetic_order": "none"}, "notes_on_the_results": {"notes": ["The remaining notes are on the crystal's structure and ground state.", "Without spin–orbit coupling, a wide gap in r²SCAN of an oxide of Bi is typically within about 10% of the measured edge of absorption."]}, "run_times": {"this_property": ["r²SCAN relaxation in a fixed cell for the elastic constants, 7 runs (18 atoms, 72 k-points): from 10 s (1 step) to 23 s (7 steps) on 16 vCPUs (AMD EPYC), summing to 2.1 min."]}}